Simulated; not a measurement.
{"series": "Pairs of Cd on a site of Ga with a defect on a site of Ga in zinc-blende GaP, at the charge -1", "what_changes": "the partner", "about": "These values are gathered from the members' own records, and the series may have further members that aren't given here. A pair of members is compared in the methods that have both. The methods disagree on it if two put it in opposite orders, each by more than any stated margin, and it's otherwise too close to tell if one is within that margin. Signs are counted likewise. A percentage is null where the mean size is within the margin. Agreement between methods doesn't show that they're right.", "quantities": [{"quantity": "the relaxation volume with the Fermi level tied to the valence band's edge, in Å³", "methods_and_checks": ["Plane-wave PAW DFT, from supercells' stresses, with each method on its own lattice. Against measurements, and as a share of their mean size, HSE06 missed the volumes of 12 dopants in Si, Ge, GaAs and diamond by 20% on average, the pressure shifts of 16 levels in Si, Ge, GaAs and InP by 19%, and the traceless dipoles of 6 defects in Si and diamond by 26%, with every clear sign right. Most of those levels' shifts are largely the band's own. No other host was checked, and so no oxide or nitride."], "members": [{"member": "Cd on a site of Ga", "HSE06": 17.7, "DD-r²SCAN": 17.7, "r²SCAN": 17.5}, {"member": "Mg on a site of Ga", "HSE06": 16.0, "DD-r²SCAN": 16.2, "r²SCAN": 16.0}, {"member": "Zn on a site of Ga", "HSE06": 8.7, "DD-r²SCAN": 8.2, "r²SCAN": 7.7}], "agreement": {"margin": 0.7, "all methods": {"on_each_member's_sign": {"agree": 3, "disagree": 0}, "on_each_pair's_order": {"agree": 3, "disagree": 0}}, "DD-r²SCAN against HSE06": {"on_each_member's_sign": {"agree": 3, "disagree": 0}, "on_each_pair's_order": {"agree": 3, "disagree": 0}, "mean_difference": -0.1, "mean_absolute_difference_as_percent_of_the_mean_size": 1.7, "mean_absolute_difference_in_changes_between_members_as_percent_of_their_mean_size": 7.8}, "r²SCAN against HSE06": {"on_each_member's_sign": {"agree": 3, "disagree": 0}, "on_each_pair's_order": {"agree": 3, "disagree": 0}, "mean_difference": -0.4, "mean_absolute_difference_as_percent_of_the_mean_size": 2.8, "mean_absolute_difference_in_changes_between_members_as_percent_of_their_mean_size": 11.1}}}]}